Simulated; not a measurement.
{"property": "segregation of a dopant, solute or vacancy to a planar fault", "host": "SiC", "host_structure": "4H", "fault": "single Shockley stacking fault (3,1) on (0 0 0 1)", "guest": "Ge on a site of C, neutral", "series": ["Guests on sites of C at the single Shockley stacking fault (3,1) on (0 0 0 1) in 4H-SiC"], "definition": "A segregation energy is that of the cell with the guest at a site, less that with it at the reference, 13.5 Å from the fault's middle. A negative one means that the fault binds the guest. The fault's numbers are Zhdanov's, counted towards the Si face. The record is for this charge alone, which needn't be the stable one. The perfect crystal has two unlike sites, and the reference is the lower, which is cubic. Far from the fault the hexagonal one lies 0.010 eV higher in r²SCAN, and that much of such a site's energy isn't the fault's doing.", "method": "r²SCAN in VASP 6.6.1, with plane waves and PAW, in a fixed periodic cell of 288 sites, in which the faults lie 30 Å apart and the guest 10.7 Å from its images. The learned potential PET-MAD, which knows no charge, relaxed 24 starts, with the guest or its neighbours pushed off each site. r²SCAN relaxed every atom, from each ideal site, shaken and without symmetry. It took the PAW files C, Si and Ge_d, and our own optimiser moved the atoms. Any Bader charges are critic2's, on VASP's grid, and any moments are within the PAW spheres. The plane waves had a cutoff of 500 eV, with Gaussian smearing of 0.01 eV, and energies are taken to zero width. The k-mesh was 2×2×1, shifted off Γ. Each final structure was run with and without spin, unless it had closed shells and a gap of over 0.4 eV, and the lower state kept. HSE06 and PBEsol repeated the main sites as single points on r²SCAN's structures, at 500 and 500 eV. The structures were scaled by 1.001 for PBEsol, which brings the pure host to that functional's own volume. HSE06 began from r²SCAN's spin, at the one k-point (¼, ¼, ¼) and with a coarser grid for the orbitals, and its energies add r²SCAN's change from those to its own mesh and grid. There is no spin–orbit coupling, and no vibration or temperature. Neighbours are listed out to 2.30 Å, or to 1.22 times the nearest one's distance if that is more. The clean fault's and the perfect crystal's values are from smaller cells, with their own meshes and cutoffs.", "known_errors": "No segregation energy has been checked against a measurement. Wider or longer cells moved ten guests' energies by 0.003 eV (3%) on average, and at most by 0.019. A search with about three times the starts, and harder shakes, changed one of 32 cases drawn at random by over 0.01 eV: an interstitial H, by 0.08. None of those guests had a lone pair. Any checks and tests that are quoted were made in another program, our DFT code, on like cells. On 33 cases in semiconductors, the two programs' segregation energies differed on average by 0.005 eV (2%) in r²SCAN and 0.004 (2%) in HSE06, and at most by 0.04 of 1.5 eV.", "segregation_energy_on_the_site_nearest_the_fault's_middle_eV": {"r2SCAN": 0.009, "HSE06": 0.009, "PBEsol": 0.011}, "agreement": "A method is within 0.01 of zero, so the sign is unsure. They span 0.002, or 21% of their mean size.", "lowest_site_near_the_fault": {"height_ang": 3.46, "segregation_energy_eV": {"r2SCAN": -0.006, "HSE06": -0.001, "PBEsol": -0.008}}, "sites": [{"height_ang": 0.94, "segregation_energy_eV": {"r2SCAN": 0.009, "HSE06": 0.009, "PBEsol": 0.011}, "r2SCAN": {"without_the_guest": {"stacking": "cubic", "neighbours_ang": "4 Si at 1.885"}, "neighbours_ang": "4 Si at 2.162", "move_off_the_site_ang": 0.02, "bader_charge_e": -1.9, "gap_on_a_mesh_that_misses_the_band_edges_eV": 2.32}}, {"height_ang": -1.58, "segregation_energy_eV": {"r2SCAN": 0.02, "HSE06": 0.015, "PBEsol": 0.022}, "r2SCAN": {"without_the_guest": {"stacking": "cubic", "neighbours_ang": "3 Si at 1.883, 1 Si at 1.888"}, "neighbours_ang": "3 Si at 2.159, 1 Si at 2.167", "move_off_the_site_ang": 0.01, "bader_charge_e": -1.9, "gap_on_a_mesh_that_misses_the_band_edges_eV": 2.29}}, {"height_ang": 3.46, "segregation_energy_eV": {"r2SCAN": -0.006, "HSE06": -0.001, "PBEsol": -0.008}, "r2SCAN": {"without_the_guest": {"stacking": "hexagonal", "neighbours_ang": "3 Si at 1.884, 1 Si at 1.893"}, "neighbours_ang": "3 Si at 2.162, 1 Si at 2.172", "move_off_the_site_ang": 0.01, "bader_charge_e": -1.9, "gap_on_a_mesh_that_misses_the_band_edges_eV": 2.33}}, {"height_ang": -4.09, "segregation_energy_eV": {"r2SCAN": 0.005}, "r2SCAN": {"without_the_guest": {"stacking": "hexagonal", "neighbours_ang": "3 Si at 1.882, 1 Si at 1.894"}, "neighbours_ang": "3 Si at 2.159, 1 Si at 2.177", "move_off_the_site_ang": 0.0, "bader_charge_e": -1.8, "gap_on_a_mesh_that_misses_the_band_edges_eV": 2.28}}, {"height_ang": 13.53, "role": "the reference", "stands_at_eV": 0.0, "r2SCAN": {"without_the_guest": {"stacking": "cubic", "neighbours_ang": "4 Si at 1.886"}, "neighbours_ang": "4 Si at 2.163", "move_off_the_site_ang": 0.02, "bader_charge_e": -1.9, "gap_on_a_mesh_that_misses_the_band_edges_eV": 2.33}}, {"height_ang": -14.16, "segregation_energy_eV": {"r2SCAN": 0.01}, "r2SCAN": {"without_the_guest": {"stacking": "hexagonal", "neighbours_ang": "3 Si at 1.882, 1 Si at 1.894"}, "neighbours_ang": "3 Si at 2.159, 1 Si at 2.177", "move_off_the_site_ang": 0.0, "bader_charge_e": -1.8, "gap_on_a_mesh_that_misses_the_band_edges_eV": 2.33}}], "relaxation_volume_at_the_reference_from_the_cell's_pressure_r2SCAN_ang3": 16.6, "clean_fault_r2SCAN": {"energy_mJ_per_m2": 15.1, "expansion_along_the_normal_ang": 0.001, "volume_for_each_site_ang3": 10.32}, "perfect_crystal_r2SCAN": {"space_group": "P6_3mc (186)", "unstrained_cell_to_which_the_indices_refer": {"a_ang": 3.076, "b_ang": 3.076, "c_ang": 10.071, "alpha": 90.0, "beta": 90.0, "gamma": 120.0}, "bulk_modulus_at_fixed_shape_and_sites_GPa": 228, "unstrained_gap_on_its_own_denser_mesh_eV": 2.61}, "structures_r2SCAN": {"about": "The atoms are those nearest the guest, in Å from it, with z along the fault's normal.", "cell_ang": [[9.228, -5.328, 0.0], [0.0, 10.655, 0.0], [-1.538, -0.888, 30.214]], "at_a_height_of_0.94_ang": ["Ge 0.000 0.000 0.000", "Si 0.000 0.000 -2.162", "Si -1.758 1.016 0.743", "Si 0.000 -2.031 0.743", "Si 1.759 1.015 0.743", "C -1.575 -2.731 0.020", "C 1.575 -2.731 0.020", "C -3.152 0.002 0.020", "C -1.577 2.729 0.020", "C 1.578 2.729 0.020", "C 3.153 0.002 0.020", "C -1.579 -0.911 -2.575", "C 0.000 1.823 -2.575", "C 1.579 -0.911 -2.575", "Si 0.001 0.000 3.160", "C -1.579 0.913 2.611", "C 0.001 -1.825 2.611", "C 1.581 0.912 2.610"], "at_the_reference": ["Ge 0.000 0.000 0.000", "Si -1.757 -1.015 0.749", "Si 0.000 2.029 0.749", "Si 1.757 -1.015 0.749", "Si -0.001 -0.001 -2.164", "C 1.577 0.911 -2.565", "C -0.001 -1.824 -2.565", "C -1.579 0.911 -2.565", "C 1.575 2.731 0.026", "C 3.152 -0.003 0.026", "C 1.578 -2.729 0.026", "C -3.152 -0.003 0.026", "C -1.574 2.731 0.026", "C -1.578 -2.729 0.026", "Si 0.001 0.000 3.162", "C -1.580 -0.912 2.618", "C 0.001 1.825 2.618", "C 1.581 -0.912 2.618"]}, "run_times": ["r²SCAN relaxation of the perfect crystal, in VASP (8 atoms): 614 s on 16 vCPUs (AMD EPYC).", "r²SCAN relaxation of a fault, with single points of it and of the perfect crystal, in VASP (24 atoms): 473 s on 32 vCPUs (AMD EPYC).", "a search of a guest's sites and forms on the learned potential PET-MAD (288 atoms): 260 s on 16 vCPUs (AMD EPYC).", "r²SCAN runs of the wide cell without a guest, in VASP, 2 runs (288 atoms): 832 to 6,084 s each on 32 vCPUs (AMD EPYC, Intel Xeon).", "r²SCAN relaxation and single point of a guest at one site, in VASP, 6 runs (288 atoms): 3,553 to 6,127 s each on 32 vCPUs (AMD EPYC).", "HSE06 single points on r²SCAN's structures, in VASP, 4 runs (288 atoms): 3,013 to 5,525 s each on 32 vCPUs (AMD EPYC).", "PBEsol search for the perfect crystal's volume, in VASP (8 atoms): 41 s on 16 vCPUs (AMD EPYC).", "PBEsol single points on r²SCAN's structures, in VASP, 4 runs (288 atoms): 377 to 567 s each on 32 vCPUs (AMD EPYC)."]}